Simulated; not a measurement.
{"property": "nucleation of a metal on a surface: a small cluster, flat against heaped", "metal": "Nb", "atoms": 4, "substrate": "monolayer WS₂", "series": ["Nb clusters on monolayer WS₂, by the number of atoms", "Clusters of 4 atoms on monolayer WS₂, by the metal", "Clusters of 4 Nb atoms, by the substrate"], "slab": "It's one free-standing layer. Its cell has 48 atoms.", "method": "Plane-wave PAW DFT in our DFT code, with a dipole correction, a 2×2 k-mesh and 0.03 eV of Gaussian smearing, from which the energies are extrapolated to none. r²SCAN+rVV10 (cutoff 450 eV) chose the structures. PBEsol (420 eV) and rev-vdW-DF2 (420 eV) relaxed those again wherever they give a value, with no wider search. Each of these has its own lattice constant. HSE06+D3(BJ) (420 eV) gives single points on r²SCAN+rVV10's structures. r²SCAN+rVV10 in VASP (600 eV) gives single points on r²SCAN+rVV10's structures, for which two starts of the spins were tried. In our DFT code each final energy had a search for lower electronic states with collinear spins, which doesn't try every magnetic order. There is no spin–orbit, zero-point or thermal term, and no vibrations were calculated. The free atom is in each method's lowest state, which needn't be the real atom's.", "search": "The learned potentials PET-MAD-S v1.6.0 and PET-OMat-S v1.0.0 (with D3) and a third one relaxed 450 random, grown and altered starts, and any that split or came within 4.3 Å of its periodic image was dropped. r²SCAN+rVV10 at 450 eV on a 1×1 k-mesh shifted off Γ began to relax 17 of their low structures, and went on with 8, of which 4 had the full settings. A potential also chose some of the relaxations' steps, but every structure here ends on DFT's own forces (at most 0.06 eV/Å, or 0.08 in the other relaxed methods).", "definitions": "A cluster is heaped if an atom sits on top of others, or stands over 1.2 Å above one and clearly further from the slab, so an upright one counts. Any other is called flat, and can be tilted, puckered or even three-dimensional. Either may be a saddle. One under which a bond of the slab has parted counts apart, as reacted. Reactions, alloying and defects weren't searched for. But for their difference, the energies are of the lower of flat and heaped, and a positive binding is a gain.", "known_errors": "This method missed our own marks against measurements. In r²SCAN+rVV10, dimers' binding on metals had a median error of 47% (0.09 eV; always guessing the measured median gives 34%), too strong in 6 of 14, with the right sign in 10 of 11 changes over 0.1 eV. Lone atoms' binding, nearly all on metals, had a median error of 26% (0.53 eV; always guessing the measured median gives 15%), too strong in 21 of 26, with the right sign in 48 of 62 changes over 0.1 eV. Whether the flat cluster of six is the lower gave the observed wetting in 50 of 59 pairs, and wrongly said 'wets' in 9 and 'does not wet' in 0, while guessing that metals alone are wetted gets 50. No nitride, silica or passivated face was among these. A search of twice the effort from another seed, on 25 random pairs of this sort, ended over 0.1 eV lower for 8 of 129 structures and as much higher for 1 (by at most 1.2 eV, or 11% of that one's binding against free atoms). It found 6 forms that the first hadn't, and missed 3. With a denser mesh (and a metal one layer thicker) or a wider sheet, the binding per atom of 12 clusters of four against free atoms moved by at most 0.09 eV (2%). Heaped less flat moved by at most 0.11 eV (10% of its mean size), but for one case whose new search missed the lowest heap, by 2.0 eV.", "doubts": ["Some of these results are doubtful; see the notes after them."], "energies_eV": {"heaped less flat, for the whole cluster (positive if flat is lower)": {"r²SCAN+rVV10": -0.8, "PBEsol": -0.89, "rev-vdW-DF2": -0.66, "HSE06+D3(BJ)": -0.91, "r²SCAN+rVV10 in VASP": -0.77}, "binding per atom, against lone adatoms": {"r²SCAN+rVV10": 1.97, "PBEsol": 2.33, "HSE06+D3(BJ)": 1.88}, "binding of the last atom, against a lone adatom": {"r²SCAN+rVV10": 2.77, "PBEsol": 3.0}, "energy per atom over the bulk metal": {"r²SCAN+rVV10": 2.74, "PBEsol": 2.69, "rev-vdW-DF2": 2.66}, "binding per atom, against free atoms": {"r²SCAN+rVV10": 4.02, "PBEsol": 5.01, "rev-vdW-DF2": 4.69, "HSE06+D3(BJ)": 4.15, "r²SCAN+rVV10 in VASP": 3.99}, "binding against two clusters, of 2 and 2 atoms": {"r²SCAN+rVV10": 3.74, "PBEsol": 3.57, "rev-vdW-DF2": 3.57, "HSE06+D3(BJ)": 3.48}}, "agreement_on_the_sign": {"heaped less flat, for the whole cluster (positive if flat is lower)": "all 4 methods agree", "binding per atom, against lone adatoms": "all 4 methods agree"}, "structures_in_r²SCAN+rVV10": {"surface_cell_ang": [[12.68, 0.0], [6.34, 10.98]], "flat": {"shape": "planar", "raised_atoms": 0, "distances_between_neighbours_ang": [2.4, 2.51, 2.62, 2.8], "each_atom's_nearest_in_the_slab_ang": ["S 2.40, S 2.50, S 2.68", "S 2.50", "S 2.55", "S 2.40"], "heights_over_the_clean_slab's_highest_atom_but_H_ang": [1.67, 2.32, 2.46, 2.25], "largest_move_of_a_slab_atom_but_H_ang": 0.18, "bader_charge_e": 1.61, "atoms'_Hirshfeld_moments_muB": [1.2, -0.2, 0.2, 0.0], "moment_of_the_cell_muB": 2.0, "highest_filled_and_lowest_empty_level_on_the_mesh_from_the_vacuum_eV": [-3.8, -3.45], "binding_within_the_cluster_lifted_off_and_frozen_eV": 11.18, "binding_of_that_frozen_cluster_to_the_slab_eV": 4.1, "distance_to_its_periodic_image_ang": 8.8, "atoms_from_its_middle_ang": ["Nb 0.77 1.86 -0.50", "Nb -1.28 0.56 0.15", "Nb -0.73 -1.77 0.28", "Nb 1.24 -0.65 0.08"], "nearest_slab_atoms_ang": ["S 0.96 0.14 -2.17", "S -0.70 3.07 -2.12", "S -2.17 0.32 -2.18", "S -0.66 -2.38 -2.19", "S 2.54 3.06 -2.12", "S 2.53 -2.41 -2.17", "W 0.92 2.13 -3.72"]}, "heaped": {"shape": "three-dimensional", "raised_atoms": 1, "distances_between_neighbours_ang": [2.52, 2.65, 2.7, 2.74, 2.77, 2.84], "each_atom's_nearest_in_the_slab_ang": ["S 4.02", "S 2.38, S 2.40, S 2.67", "S 2.33, S 2.33, S 2.55", "S 2.33, S 2.34, S 2.59"], "heights_over_the_clean_slab's_highest_atom_but_H_ang": [3.66, 1.65, 1.55, 1.57], "largest_move_of_a_slab_atom_but_H_ang": 0.4, "bader_charge_e": 2.33, "atoms'_Hirshfeld_moments_muB": [1.1, 0.5, 0.6, -0.6], "moment_of_the_cell_muB": 2.0, "highest_filled_and_lowest_empty_level_on_the_mesh_from_the_vacuum_eV": [-3.88, -3.54], "binding_within_the_cluster_lifted_off_and_frozen_eV": 10.99, "binding_of_that_frozen_cluster_to_the_slab_eV": 5.09, "distance_to_its_periodic_image_ang": 9.8, "atoms_from_its_middle_ang": ["Nb 0.01 -0.04 1.55", "Nb 0.00 -1.56 -0.46", "Nb -1.43 0.81 -0.56", "Nb 1.41 0.79 -0.54"], "nearest_slab_atoms_ang": ["S 0.01 2.13 -1.83", "S -1.74 -1.01 -1.98", "S 1.77 -1.01 -1.98", "S -3.18 1.84 -2.10", "S 3.19 1.83 -2.11", "S 0.01 -3.66 -2.11", "W -1.56 0.88 -3.64", "W 1.56 0.88 -3.64", "W 0.01 -1.79 -3.66"]}}, "states_in_HSE06+D3(BJ)": {"flat": {"moment_of_the_cell_muB": 2.0, "highest_filled_and_lowest_empty_level_on_the_mesh_from_the_vacuum_eV": [-3.81, -3.2]}, "heaped": {"moment_of_the_cell_muB": 2.0, "highest_filled_and_lowest_empty_level_on_the_mesh_from_the_vacuum_eV": [-3.92, -3.31]}, "clean slab": {"band_edges_from_the_vacuum_on_a_3x3_mesh_through_Gamma_eV": [-6.12, -3.79]}, "D3's_part_of_heaped_less_flat_which_can_jump_with_coordination_eV": -0.02}, "lone_adatom": {"binding_against_the_free_atom_eV": {"r²SCAN+rVV10": 2.05, "PBEsol": 2.68, "HSE06+D3(BJ)": 2.28}, "in_r²SCAN+rVV10": {"each_atom's_nearest_in_the_slab_ang": ["S 2.40, S 2.40, S 2.40"], "heights_over_the_clean_slab's_highest_atom_but_H_ang": [1.49], "largest_move_of_a_slab_atom_but_H_ang": 0.13, "bader_charge_e": 0.98, "atoms'_Hirshfeld_moments_muB": [2.9], "moment_of_the_cell_muB": 5.0, "highest_filled_and_lowest_empty_level_on_the_mesh_from_the_vacuum_eV": [-4.0, -3.28]}}, "free_atom's_unpaired_electrons": {"r²SCAN+rVV10": 5.0, "PBEsol": 5.0, "rev-vdW-DF2": 5.0, "HSE06+D3(BJ)": 5.0, "r²SCAN+rVV10 in VASP": 5.0}, "bulk_metal_cohesive_energy_eV": {"r²SCAN+rVV10": 6.76, "PBEsol": 7.7, "rev-vdW-DF2": 7.34}, "clean_slab_in_r²SCAN+rVV10": {"band_edges_from_the_vacuum_on_a_3x3_mesh_through_Gamma_eV": [-5.95, -3.98]}, "other_runs": "Those of the lone adatom, the clean slab and the other references are in this pair's record of two atoms, and each smaller cluster's in its own.", "notes_on_the_results": {"doubts": ["The lone adatom is only metastable. A separate search found one that stretches or opens a bond of the surface, and is more strongly bound by 1.71 eV in PBEsol (39% of its binding) and 1.63 eV in r²SCAN+rVV10 (44% of its binding).", "The program questioned the state or energy of the free atom in PBEsol (fractionally_occupied_shell) and the free atom in rev-vdW-DF2 (fractionally_occupied_shell)."]}, "run_times": ["relaxations with a learned potential, and not DFT, 5 runs (52 atoms): 1 to 13 s each on one shared H100.", "search for a cluster's structures on the learned potential PET-MAD-S v1.6.0 (52 atoms): 247 s on 8 vCPUs (AMD EPYC).", "search for a cluster's structures on the learned potential PET-OMat-S v1.0.0 (52 atoms): 142 s on 8 vCPUs (Intel Xeon).", "r²SCAN+rVV10 points of a first look at a cluster, in our DFT code, 10 runs (52 atoms): 125 to 379 s each on 8 vCPUs (AMD EPYC, AMD EPYC 9755, Intel Xeon).", "r²SCAN+rVV10 points of a first look at a cluster (first steps chosen on PET-MAD-S v1.6.0, corrected to them), in our DFT code, 4 runs (52 atoms): 312 to 482 s each on 8 vCPUs (Intel Xeon).", "r²SCAN+rVV10 points of a first look at a cluster (first steps chosen on PET-OMat-S v1.0.0, corrected to them), in our DFT code, 3 runs (52 atoms): 226 to 755 s each on 8 vCPUs (AMD EPYC, AMD EPYC 9755, Intel Xeon).", "r²SCAN+rVV10 points that relax a cluster, in our DFT code, 4 runs (52 atoms): 149 to 2,090 s each on 8 vCPUs (AMD EPYC, Intel Xeon).", "r²SCAN+rVV10 points that relax a cluster (first steps chosen on PET-MAD-S v1.6.0, corrected to them), in our DFT code, 3 runs (52 atoms): 92 to 911 s each on 8 vCPUs (AMD EPYC, Intel Xeon).", "r²SCAN+rVV10 points that relax a cluster (first steps chosen on PET-OMat-S v1.0.0, corrected to them), in our DFT code (52 atoms): 173 s on 8 vCPUs (AMD EPYC).", "r²SCAN+rVV10 points that relax a cluster, with the search for lower states, in our DFT code, 3 runs (52 atoms): 383 to 1,659 s each on 16 vCPUs (AMD EPYC, Intel Xeon).", "r²SCAN+rVV10 points that relax a cluster, with the search for lower states (first steps chosen on PET-MAD-S v1.6.0, corrected to them), in our DFT code (52 atoms): 1,459 s on 16 vCPUs (Intel Xeon).", "PBEsol points that relax a cluster, with the search for lower states, in our DFT code, 2 runs (52 atoms): 186 to 630 s each on 16 vCPUs (AMD EPYC, Intel Xeon).", "rev-vdW-DF2 points that relax a cluster, with the search for lower states, in our DFT code, 2 runs (52 atoms): 294 to 465 s each on 16 vCPUs (AMD EPYC).", "HSE06+D3(BJ) single point of a cluster on its slab, with the search for lower states, in our DFT code, 2 runs (52 atoms): 728 to 1,917 s each on 32 vCPUs (AMD EPYC).", "r²SCAN+rVV10 single points of a cluster lifted off its slab, with the search for lower states, in our DFT code, 2 runs (4 atoms): 219 to 292 s each on 8 vCPUs (AMD EPYC)."]}